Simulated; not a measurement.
{"material": "amorphous As₁₆Si₇Se₇₇", "family": "chalcogenide glasses", "design": {"Ge": 0, "As": 16, "Sb": 0, "Si": 7, "Ga": 0, "chalcogens": {"Se": 100}}, "nominal_atomic_percent": {"As": 16, "Si": 7, "Se": 77.0}, "method": "One small cell of this glass, which a learned potential quenched from the melt. r²SCAN-D3 in the DFT code relaxed the atoms without spin, in a cell whose volume the potential had set, and HSE06 was run on the result. A gap lies between a cell's highest filled and lowest empty levels at Γ. The gap without tail states leaves about four orbitals per hundred atoms out of each band. The formation energy is from the elements' crystals, with no correction. The quench is many orders of magnitude faster than any real melt's, and the glass has no hydrogen or pores, so a deposited film may be denser or lighter. This composition may crystallise or unmix when it is really melted. In tests r²SCAN-D3 lowered the potential's resting cells by 20 to 75 meV/atom, so the potential's structures are approximate.", "check_against_measurements": "None of these values has been checked against measurements.", "atoms_in_the_cell": {"As": 14, "Se": 63, "Si": 5}, "shows_crystalline_order": false, "formation_energy_ev_per_atom": -0.06, "r2scan_gap_ev": 1.46, "r2scan_gap_without_tail_states_ev": 1.833, "hse06_gap_ev": 1.985, "hse06_gap_without_tail_states_ev": 2.393, "relaxation": {"converged": true, "steps": 34, "energy_change_ev": -3.736, "largest_force_left_ev_per_angstrom": 0.058}, "structure_from_the_learned_potential": {"cubic_cell_side_angstrom": 13.69, "positions_angstrom": {"As": [[5.919, 6.612, 11.646], [2.08, 8.522, 1.897], [4.968, 4.238, 5.58], [9.272, 11.926, 4.035], [8.126, 9.424, 11.287], [2.497, 7.988, 6.479], [7.486, 1.712, 6.485], [2.576, 3.507, 12.662], [9.881, 2.976, 10.449], [9.77, 7.84, 4.876], [10.642, 5.387, 2.544], [0.727, 1.672, 1.001], [13.289, 7.301, 13.376], [11.892, 13.257, 2.394]], "Se": [[5.815, 11.806, 3.749], [0.941, 11.881, 6.255], [8.223, 7.95, 6.729], [5.887, 3.025, 12.128], [1.408, 10.343, 4.507], [8.925, 12.707, 11.981], [6.958, 4.015, 6.916], [1.063, 9.216, 10.644], [10.533, 12.66, 10.242], [12.898, 6.136, 2.975], [13.632, 8.615, 8.642], [2.806, 6.287, 8.214], [6.15, 7.632, 9.443], [1.345, 11.942, 2.752], [11.033, 10.483, 6.848], [13.007, 2.998, 3.994], [13.653, 5.507, 10.635], [7.574, 1.011, 9.096], [12.125, 2.264, 9.765], [6.935, 3.632, 0.47], [0.194, 0.198, 12.801], [9.86, 2.078, 6.341], [9.514, 0.062, 2.472], [4.571, 9.379, 9.611], [13.002, 9.393, 12.18], [10.392, 13.496, 6.78], [9.355, 10.644, 13.002], [13.032, 0.759, 4.63], [10.052, 5.05, 9.214], [4.009, 2.168, 9.566], [2.028, 1.98, 10.834], [2.003, 7.228, 13.556], [1.951, 10.726, 0.866], [10.33, 3.999, 12.615], [7.618, 10.599, 2.857], [3.244, 1.222, 7.538], [11.776, 8.33, 6.168], [4.808, 12.905, 1.923], [4.818, 8.493, 5.938], [5.362, 13.429, 11.94], [4.344, 12.843, 7.433], [4.519, 8.464, 2.141], [11.357, 11.042, 3.189], [7.636, 11.231, 8.209], [3.107, 1.832, 0.636], [6.775, 4.592, 10.614], [2.267, 6.514, 4.537], [2.597, 11.289, 7.818], [9.005, 2.537, 0.202], [12.657, 8.23, 1.875], [0.319, 3.725, 13.505], [12.12, 12.608, 13.639], [7.139, 1.843, 3.924], [3.567, 11.942, 11.826], [5.916, 5.591, 3.799], [4.877, 2.223, 4.212], [11.204, 3.025, 2.463], [6.507, 12.961, 0.27], [13.176, 5.014, 7.165], [4.617, 9.844, 11.927], [7.971, 7.422, 12.63], [9.879, 5.427, 4.83], [10.0, 8.734, 9.916]], "Si": [[4.393, 7.253, 4.07], [9.007, 13.041, 8.58], [12.244, 4.451, 9.17], [0.581, 6.391, 8.63], [9.229, 9.605, 7.958]]}}, "structure_relaxed_by_dft": {"cubic_cell_side_angstrom": 13.69, "positions_angstrom": {"As": [[5.835, 6.474, 12.146], [1.791, 8.205, 1.709], [5.311, 4.332, 5.366], [9.134, 12.014, 3.425], [8.071, 9.316, 11.94], [2.518, 7.41, 5.824], [7.328, 1.436, 6.115], [2.71, 3.896, 12.45], [10.183, 3.246, 10.038], [8.997, 7.693, 4.999], [10.459, 5.521, 2.498], [1.189, 2.624, 1.491], [12.857, 7.468, 12.774], [12.041, 13.414, 2.502]], "Se": [[5.943, 11.151, 3.369], [0.03, 12.158, 6.217], [7.841, 7.439, 7.128], [6.363, 3.022, 12.502], [0.92, 10.233, 5.204], [9.814, 12.423, 12.432], [7.108, 3.743, 6.826], [0.688, 9.634, 10.073], [10.635, 12.34, 10.216], [12.564, 6.688, 2.677], [13.642, 8.365, 8.206], [3.281, 6.416, 7.925], [5.874, 7.989, 10.282], [2.45, 10.882, 3.548], [10.648, 10.002, 7.408], [12.474, 3.144, 4.568], [0.452, 5.329, 10.336], [7.564, 0.764, 9.152], [12.352, 2.246, 9.373], [7.917, 3.443, 0.526], [1.402, 0.279, 0.851], [9.706, 1.473, 6.996], [9.728, 0.19, 1.996], [3.641, 8.728, 10.355], [12.628, 9.637, 11.615], [9.922, 12.714, 6.901], [9.944, 10.231, 13.287], [11.657, 1.193, 5.416], [10.58, 5.17, 8.632], [4.182, 2.912, 9.234], [3.301, 1.908, 11.162], [1.533, 7.346, 13.178], [1.51, 10.592, 1.431], [10.725, 4.414, 12.058], [7.751, 10.555, 2.056], [2.667, 2.482, 7.49], [11.157, 8.265, 5.896], [4.781, 12.781, 1.938], [4.637, 8.305, 5.241], [6.354, 12.408, 12.217], [3.21, 0.293, 6.82], [4.208, 7.933, 1.462], [11.401, 11.184, 3.277], [7.341, 10.801, 8.82], [3.476, 3.15, 0.933], [6.845, 4.682, 10.901], [2.598, 5.689, 4.075], [1.618, 12.628, 7.876], [9.956, 2.635, 13.384], [12.077, 8.421, 1.186], [0.41, 3.502, 13.098], [12.884, 13.452, 0.234], [7.403, 1.82, 3.696], [4.126, 12.272, 11.579], [6.319, 5.549, 3.456], [5.145, 2.177, 4.225], [11.381, 3.291, 2.457], [6.328, 0.017, 0.563], [0.047, 5.074, 6.86], [3.464, 10.123, 12.254], [7.64, 7.487, 13.451], [9.823, 5.424, 4.815], [9.31, 7.935, 10.365]], "Si": [[4.467, 6.871, 3.456], [8.746, 12.622, 8.916], [12.697, 4.388, 8.774], [1.08, 6.388, 8.435], [8.794, 9.052, 8.445]]}}, "run_times": ["a learned potential's quench at 0.5 K/ps in LAMMPS, 4 melts to a run, 4 runs (400 atoms): 6,930 to 7,084 s each on 4 vCPUs (AMD EPYC).", "a learned potential's quench of 6 small cells in LAMMPS (79 atoms): 259 s on 4 vCPUs (AMD EPYC).", "r²SCAN-D3 relaxation, 6 runs (78 to 82 atoms): 309 to 1,074 s each on 16 vCPUs (AMD EPYC, Intel Xeon).", "r²SCAN-D3 single point, 6 runs (78 to 82 atoms): 10 to 20 s each on 16 vCPUs (AMD EPYC, Intel Xeon).", "HSE06 single point, 6 runs (78 to 82 atoms): 30 to 69 s each on 16 vCPUs (AMD EPYC, Intel Xeon)."]}